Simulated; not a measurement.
{"series": "Wet etching by HF with H₃O⁺, with 3 further water molecules: SiF₃ bound to another Si through O", "what_changes": "the group that leaves", "about": "These values are gathered from the members' own records, and the series may have further members that aren't given here. A pair of members is compared in the methods that have both. The methods disagree on it if two put it in opposite orders, each by more than any stated margin, and it's otherwise too close to tell if one is within that margin. Signs are counted likewise. A percentage is null where the mean size is within the margin. Agreement between methods doesn't show that they're right.", "quantities": [{"quantity": "the free-energy barrier at 25 °C, in kJ/mol, as the largest rise from the separate reactants, their complex or an intermediate", "methods_and_checks": ["Each cluster is a free molecule, whose name gives the bond that breaks after a dash, or as atoms 1 and 2 of its SMILES, and one step's rate isn't a film's etch rate. The functionals' values are def2-TZVPD single points by PySCF 2.15.1, in SMD water unless another continuum is named, on B3LYP-D4's structures, which a learned potential proposed, and with B3LYP-D4's vibrations. Any CCSD(T) is Psi4 1.11's DLPNO, with MP2's correction to the basis limit and ωB97M-V's solvation. The separate reactants are the cluster alone, and the etchant with its waters, each at 1 mol/L but for water, which is pure. Every method's barrier is along the path whose top is the lowest found by ωB97M-V, though it may start from a minimum beside that path, and every method's highest free energy is on that same path, which needn't be the lowest by the other methods. These calculations missed their check against measurements. ωB97M-V's barriers are 13 kJ/mol (17%) off on average for molecules in water, and order 49 of 53 clearly different pairs rightly, but its differences are about as far off as the measured ones are large. Against films' etch rates it's 27 kJ/mol (30%) off for Si, Ge and their compounds, and 44 (54%) too low for metals' oxides. It orders only 24 of 35 clear pairs of films rightly, and wrongly makes nitride faster than silica in dilute HF, and Ge slower than Si in H₂O₂.", "The etchant's parts start together, and the cost of bringing them together from a dilute bath is left out."], "members": [{"member": "SiF₃–OSiH₃", "note": "Associative. Its zero leaves out the coming together of HF and H₃O⁺ from a dilute bath, whose free energy is +21 kJ/mol by ωB97M-V at 1 mol/L, from three waters round each. Its record lists a doubt.", "ωB97M-V": 42.4, "PBE0-D3(BJ)": 54.6, "r²SCAN-D4": 45.7, "LC-ωPBE-D3(BJ)": 55.2, "CCSD(T)": 46.7, "ωB97M-V in C-PCM": 54.1}, {"member": "SiF₃–OSi(CH₃)₃", "note": "Associative. Its zero leaves out the coming together of HF and H₃O⁺ from a dilute bath, whose free energy is +21 kJ/mol by ωB97M-V at 1 mol/L, from three waters round each.", "ωB97M-V": 53.8, "PBE0-D3(BJ)": 59.9, "r²SCAN-D4": 54.4, "LC-ωPBE-D3(BJ)": 59.5, "ωB97M-V in C-PCM": 80.7}, {"member": "SiF₃–OSi(NH₂)₃", "note": "Associative. Its zero leaves out the coming together of HF and H₃O⁺ from a dilute bath, whose free energy is +21 kJ/mol by ωB97M-V at 1 mol/L, from three waters round each.", "ωB97M-V": 42.6, "PBE0-D3(BJ)": 38.7, "r²SCAN-D4": 34.7, "LC-ωPBE-D3(BJ)": 40.9, "ωB97M-V in C-PCM": 44.1}, {"member": "SiF₃–OSi(OH)₃", "note": "Associative. Its zero leaves out the coming together of HF and H₃O⁺ from a dilute bath, whose free energy is +21 kJ/mol by ωB97M-V at 1 mol/L, from three waters round each.", "ωB97M-V": 38.9, "PBE0-D3(BJ)": 47.1, "r²SCAN-D4": 39.4, "LC-ωPBE-D3(BJ)": 44.4, "CCSD(T)": 50.3, "ωB97M-V in C-PCM": 57.9}, {"member": "SiF₃–OSi(OSiH₃)₃", "note": "Associative. Its zero leaves out the coming together of HF and H₃O⁺ from a dilute bath, whose free energy is +21 kJ/mol by ωB97M-V at 1 mol/L, from three waters round each.", "ωB97M-V": 46.9, "r²SCAN-D4": 49.9, "LC-ωPBE-D3(BJ)": 52.1}, {"member": "SiF₃–OSi(OH)₂F", "note": "Associative. Its zero leaves out the coming together of HF and H₃O⁺ from a dilute bath, whose free energy is +21 kJ/mol by ωB97M-V at 1 mol/L, from three waters round each.", "ωB97M-V": 41.1, "PBE0-D3(BJ)": 52.3, "r²SCAN-D4": 42.5, "LC-ωPBE-D3(BJ)": 48.6, "ωB97M-V in C-PCM": 62.6}, {"member": "SiF₃–OSi(OH)F₂", "note": "Associative. Its zero leaves out the coming together of HF and H₃O⁺ from a dilute bath, whose free energy is +21 kJ/mol by ωB97M-V at 1 mol/L, from three waters round each.", "ωB97M-V": 40.4, "PBE0-D3(BJ)": 43.0, "r²SCAN-D4": 37.1, "LC-ωPBE-D3(BJ)": 44.7, "ωB97M-V in C-PCM": 57.7}, {"member": "SiF₃–OSiF₃", "note": "Associative. Its zero leaves out the coming together of HF and H₃O⁺ from a dilute bath, whose free energy is +21 kJ/mol by ωB97M-V at 1 mol/L, from three waters round each.", "ωB97M-V": 30.0, "PBE0-D3(BJ)": 46.1, "r²SCAN-D4": 32.3, "LC-ωPBE-D3(BJ)": 36.9, "ωB97M-V in C-PCM": 68.6}]}, {"quantity": "the path's highest free energy above the separate reactants at 25 °C, in kJ/mol", "methods_and_checks": ["Each cluster is a free molecule, whose name gives the bond that breaks after a dash, or as atoms 1 and 2 of its SMILES, and one step's rate isn't a film's etch rate. The functionals' values are def2-TZVPD single points by PySCF 2.15.1, in SMD water unless another continuum is named, on B3LYP-D4's structures, which a learned potential proposed, and with B3LYP-D4's vibrations. Any CCSD(T) is Psi4 1.11's DLPNO, with MP2's correction to the basis limit and ωB97M-V's solvation. The separate reactants are the cluster alone, and the etchant with its waters, each at 1 mol/L but for water, which is pure. Every method's barrier is along the path whose top is the lowest found by ωB97M-V, though it may start from a minimum beside that path, and every method's highest free energy is on that same path, which needn't be the lowest by the other methods. These calculations missed their check against measurements. ωB97M-V's barriers are 13 kJ/mol (17%) off on average for molecules in water, and order 49 of 53 clearly different pairs rightly, but its differences are about as far off as the measured ones are large. Against films' etch rates it's 27 kJ/mol (30%) off for Si, Ge and their compounds, and 44 (54%) too low for metals' oxides. It orders only 24 of 35 clear pairs of films rightly, and wrongly makes nitride faster than silica in dilute HF, and Ge slower than Si in H₂O₂.", "The etchant's parts start together, and the cost of bringing them together from a dilute bath is left out."], "members": [{"member": "SiF₃–OSiH₃", "ωB97M-V": 42.4, "PBE0-D3(BJ)": 54.6, "r²SCAN-D4": 45.7, "LC-ωPBE-D3(BJ)": 55.2, "CCSD(T)": 46.7, "ωB97M-V in C-PCM": 54.1}, {"member": "SiF₃–OSi(CH₃)₃", "ωB97M-V": 53.8, "PBE0-D3(BJ)": 59.9, "r²SCAN-D4": 54.4, "LC-ωPBE-D3(BJ)": 59.5, "ωB97M-V in C-PCM": 80.7}, {"member": "SiF₃–OSi(NH₂)₃", "ωB97M-V": -15.6, "PBE0-D3(BJ)": -13.1, "r²SCAN-D4": -17.9, "LC-ωPBE-D3(BJ)": -13.4, "ωB97M-V in C-PCM": -14.3}, {"member": "SiF₃–OSi(OH)₃", "ωB97M-V": 38.9, "PBE0-D3(BJ)": 47.1, "r²SCAN-D4": 39.4, "LC-ωPBE-D3(BJ)": 44.4, "CCSD(T)": 50.3, "ωB97M-V in C-PCM": 57.9}, {"member": "SiF₃–OSi(OSiH₃)₃", "ωB97M-V": 46.9, "r²SCAN-D4": 49.9, "LC-ωPBE-D3(BJ)": 52.1}, {"member": "SiF₃–OSi(OH)₂F", "ωB97M-V": 41.1, "PBE0-D3(BJ)": 52.3, "r²SCAN-D4": 42.5, "LC-ωPBE-D3(BJ)": 48.6, "ωB97M-V in C-PCM": 62.6}, {"member": "SiF₃–OSi(OH)F₂", "ωB97M-V": 40.4, "PBE0-D3(BJ)": 43.0, "r²SCAN-D4": 37.1, "LC-ωPBE-D3(BJ)": 44.7, "ωB97M-V in C-PCM": 57.7}, {"member": "SiF₃–OSiF₃", "ωB97M-V": 30.0, "PBE0-D3(BJ)": 46.1, "r²SCAN-D4": 32.3, "LC-ωPBE-D3(BJ)": 36.9, "ωB97M-V in C-PCM": 68.6}]}]}